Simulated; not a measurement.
{"property": "nucleation of a metal on a surface: a small cluster, flat against heaped", "metal": "Au", "atoms": 4, "substrate": "graphene", "series": ["Au clusters on graphene, by the number of atoms", "Clusters of 4 atoms on graphene, by the metal", "Clusters of 4 Au atoms, by the substrate"], "slab": "It's one free-standing layer. Its cell has 50 atoms.", "method": "Plane-wave PAW DFT, with a dipole correction, a 4×4 k-mesh and 0.05 eV of Gaussian smearing, from which the energies are extrapolated to none. r²SCAN+rVV10 (cutoff 450 eV) chose the structures. PBEsol (420 eV) and rev-vdW-DF2 (420 eV) relaxed those again wherever they give a value, with no wider search. Each of these has its own lattice constant. In the DFT code each final energy had a search for lower electronic states with collinear spins, which doesn't try every magnetic order. There is no spin–orbit, zero-point or thermal term, and no vibrations were calculated. The free atom is in each method's lowest state, which needn't be the real atom's.", "search": "The learned potentials PET-MAD-S v1.6.0 and PET-OMat-S v1.0.0 (with D3) and a third one relaxed 470 random, grown and altered starts, and any that split or came within 4.3 Å of its periodic image was dropped. r²SCAN+rVV10 at 450 eV on a 2×2 k-mesh shifted off Γ began to relax 17 of their low structures, and went on with 8, of which 4 had the full settings. A potential also chose some of the relaxations' steps, but every structure here ends on DFT's own forces (at most 0.06 eV/Å, or 0.08 in the other relaxed methods).", "definitions": "A cluster is heaped if an atom sits on top of others, or stands over 1.2 Å above one and clearly further from the slab, so an upright one counts. Any other is called flat, and can be tilted, puckered or even three-dimensional. Either may be a saddle. One under which a bond of the slab has parted counts apart, as reacted. Reactions, alloying and defects weren't searched for. But for their difference, the energies are of the lower of flat and heaped, and a positive binding is a gain.", "known_errors": "This method missed our own marks against measurements. In r²SCAN+rVV10, dimers' binding on metals had a median error of 47% (0.09 eV; always guessing the measured median gives 34%), too strong in 6 of 14, with the right sign in 10 of 11 changes over 0.1 eV. Lone atoms' binding, nearly all on metals, had a median error of 26% (0.53 eV; always guessing the measured median gives 15%), too strong in 21 of 26, with the right sign in 48 of 62 changes over 0.1 eV. Whether the flat cluster of six is the lower gave the observed wetting in 50 of 59 pairs, and wrongly said 'wets' in 9 and 'does not wet' in 0, while guessing that metals alone are wetted gets 50. No nitride, silica or passivated face was among these. A search of twice the effort from another seed, on 25 random pairs of this sort, ended over 0.1 eV lower for 8 of 129 structures and as much higher for 1 (by at most 1.2 eV, or 11% of that one's binding against free atoms). It found 6 forms that the first hadn't, and missed 3. With a denser mesh (and a metal one layer thicker) or a wider sheet, the binding per atom of 12 clusters of four against free atoms moved by at most 0.09 eV (2%). Heaped less flat moved by at most 0.11 eV (10% of its mean size), but for one case whose new search missed the lowest heap, by 2.0 eV.", "energies_eV": {"heaped less flat, for the whole cluster (positive if flat is lower)": {"r²SCAN+rVV10": -0.48, "rev-vdW-DF2": -0.47}, "binding per atom, against lone adatoms": {"r²SCAN+rVV10": 1.53, "PBEsol": 1.61, "rev-vdW-DF2": 1.47}, "binding of the last atom, against a lone adatom": {"r²SCAN+rVV10": 2.46, "PBEsol": 2.45, "rev-vdW-DF2": 2.38}, "energy per atom over the bulk metal": {"r²SCAN+rVV10": 1.78, "PBEsol": 1.72, "rev-vdW-DF2": 1.52}, "binding per atom, against free atoms": {"r²SCAN+rVV10": 2.03, "PBEsol": 2.02, "rev-vdW-DF2": 1.85}, "binding against two clusters, of 2 and 2 atoms": {"r²SCAN+rVV10": 1.26, "PBEsol": 1.09, "rev-vdW-DF2": 1.07}}, "agreement_on_the_sign": {"heaped less flat, for the whole cluster (positive if flat is lower)": "all 2 methods agree", "binding per atom, against lone adatoms": "all 3 methods agree"}, "changes_of_form": ["In PBEsol the flat cluster became heaped."], "structures_in_r²SCAN+rVV10": {"surface_cell_ang": [[12.27, 0.0], [6.14, 10.63]], "flat": {"shape": "planar", "raised_atoms": 0, "distances_between_neighbours_ang": [2.6, 2.65, 2.65, 2.66, 2.66], "each_atom's_nearest_in_the_slab_ang": ["C 3.32", "C 3.06, C 3.28, C 3.28", "C 3.39", "C 3.39"], "heights_over_the_clean_slab's_highest_atom_but_H_ang": [3.25, 2.99, 3.2, 3.21], "largest_move_of_a_slab_atom_but_H_ang": 0.07, "bader_charge_e": 0.0, "atoms'_Hirshfeld_moments_muB": [0.0, 0.0, 0.0, 0.0], "moment_of_the_cell_muB": 0.0, "work_function_eV": 4.76, "binding_within_the_cluster_lifted_off_and_frozen_eV": 6.81, "binding_of_that_frozen_cluster_to_the_slab_eV": 0.85, "distance_to_its_periodic_image_ang": 7.6, "atoms_from_its_middle_ang": ["Au -1.12 0.65 0.09", "Au 1.12 -0.65 -0.17", "Au -1.16 -2.00 0.04", "Au 1.16 2.00 0.04"], "nearest_slab_atoms_ang": ["C 1.60 -0.92 -3.19", "C 0.37 -1.63 -3.21", "C 1.60 0.50 -3.21", "C -0.85 0.49 -3.22", "C -2.08 -1.63 -3.20", "C 0.37 2.62 -3.20", "C -0.86 -0.92 -3.23", "C -2.08 1.20 -3.18", "C 0.37 1.20 -3.23", "C -2.08 -3.05 -3.17", "C 1.60 3.33 -3.17"]}, "heaped": {"shape": "planar", "raised_atoms": 2, "distances_between_neighbours_ang": [2.5, 2.54, 2.63, 2.68], "each_atom's_nearest_in_the_slab_ang": ["C 4.81", "C 3.89", "C 3.25", "C 2.29, C 2.39"], "heights_over_the_clean_slab's_highest_atom_but_H_ang": [4.87, 3.75, 3.1, 2.33], "largest_move_of_a_slab_atom_but_H_ang": 0.12, "bader_charge_e": -0.1, "atoms'_Hirshfeld_moments_muB": [0.0, 0.0, 0.0, 0.0], "moment_of_the_cell_muB": 0.0, "work_function_eV": 4.83, "binding_within_the_cluster_lifted_off_and_frozen_eV": 6.7, "binding_of_that_frozen_cluster_to_the_slab_eV": 1.44, "distance_to_its_periodic_image_ang": 8.1, "atoms_from_its_middle_ang": ["Au 0.28 -1.80 1.36", "Au -0.09 0.55 0.24", "Au -0.50 2.93 -0.41", "Au 0.31 -1.69 -1.18"], "nearest_slab_atoms_ang": ["C 0.34 -1.17 -3.42", "C 0.34 -2.60 -3.39", "C -0.90 -0.46 -3.51", "C 1.58 -0.46 -3.50", "C -0.89 -3.31 -3.45", "C 1.58 -3.31 -3.44", "C 0.34 3.07 -3.54", "C -0.88 3.78 -3.53"]}}, "lone_adatom": {"binding_against_the_free_atom_eV": {"r²SCAN+rVV10": 0.5, "PBEsol": 0.41, "rev-vdW-DF2": 0.38}, "in_r²SCAN+rVV10": {"each_atom's_nearest_in_the_slab_ang": ["C 2.35"], "heights_over_the_clean_slab's_highest_atom_but_H_ang": [2.49], "largest_move_of_a_slab_atom_but_H_ang": 0.14, "bader_charge_e": -0.07, "atoms'_Hirshfeld_moments_muB": [-0.8], "moment_of_the_cell_muB": -1.0, "work_function_eV": 4.75}}, "free_atom's_unpaired_electrons": {"r²SCAN+rVV10": 1.0, "PBEsol": 1.0, "rev-vdW-DF2": 1.0}, "bulk_metal_cohesive_energy_eV": {"r²SCAN+rVV10": 3.82, "PBEsol": 3.73, "rev-vdW-DF2": 3.37}, "clean_slab_in_r²SCAN+rVV10": {"work_function_eV": 4.27}, "other_runs": "Those of the lone adatom, the clean slab and the other references are in this pair's record of two atoms, and each smaller cluster's in its own.", "run_times": ["relaxations with a learned potential, and not DFT, 5 runs (54 atoms): 1 to 13 s each on one shared H100.", "search for a cluster's structures on the learned potential PET-MAD-S v1.6.0 (54 atoms): 492 s on 8 vCPUs (AMD EPYC).", "search for a cluster's structures on the learned potential PET-OMat-S v1.0.0 (54 atoms): 471 s on 8 vCPUs (AMD EPYC).", "r²SCAN+rVV10 points of a first look at a cluster, in the DFT code, 5 runs (54 atoms): 71 to 105 s each on 8 vCPUs (AMD EPYC).", "r²SCAN+rVV10 points of a first look at a cluster (first steps chosen on PET-OMat-S v1.0.0, corrected to them), in the DFT code, 5 runs (54 atoms): 72 to 90 s each on 8 vCPUs (AMD EPYC).", "r²SCAN+rVV10 points of a first look at a cluster (first steps chosen on PET-MAD-S v1.6.0, corrected to them), in the DFT code, 7 runs (54 atoms): 64 to 132 s each on 8 vCPUs (AMD EPYC).", "r²SCAN+rVV10 points that relax a cluster (first steps chosen on PET-OMat-S v1.0.0, corrected to them), in the DFT code, 2 runs (54 atoms): 36 to 67 s each on 8 vCPUs (AMD EPYC).", "r²SCAN+rVV10 points that relax a cluster (first steps chosen on PET-MAD-S v1.6.0, corrected to them), in the DFT code, 3 runs (54 atoms): 28 to 36 s each on 8 vCPUs (AMD EPYC).", "r²SCAN+rVV10 points that relax a cluster, in the DFT code (54 atoms): 35 s on 8 vCPUs (AMD EPYC).", "r²SCAN+rVV10 points that relax a cluster, with the search for lower states (first steps chosen on PET-OMat-S v1.0.0, corrected to them), in the DFT code (54 atoms): 393 s on 16 vCPUs (AMD EPYC).", "r²SCAN+rVV10 points that relax a cluster, with the search for lower states, in the DFT code, 2 runs (54 atoms): 213 to 219 s each on 16 vCPUs (AMD EPYC).", "r²SCAN+rVV10 points that relax a cluster, with the search for lower states (first steps chosen on PET-MAD-S v1.6.0, corrected to them), in the DFT code (54 atoms): 177 s on 16 vCPUs (AMD EPYC).", "PBEsol points that relax a cluster, with the search for lower states, in the DFT code (54 atoms): 298 s on 16 vCPUs (AMD EPYC).", "rev-vdW-DF2 points that relax a cluster, with the search for lower states, in the DFT code (54 atoms): 97 s on 16 vCPUs (AMD EPYC).", "r²SCAN+rVV10 single points of a cluster lifted off its slab, with the search for lower states, in the DFT code, 2 runs (4 atoms): 49 to 50 s each on 8 vCPUs (AMD EPYC).", "PBEsol points that relax a cluster, with the search for lower states (first steps chosen on PET-MAD-S v1.6.0, corrected to them), in the DFT code (54 atoms): 88 s on 16 vCPUs (AMD EPYC).", "rev-vdW-DF2 points that relax a cluster, with the search for lower states (first steps chosen on PET-MAD-S v1.6.0, corrected to them), in the DFT code (54 atoms): 133 s on 16 vCPUs (AMD EPYC)."]}